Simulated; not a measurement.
{"property": "structure and energy of a dislocation's core", "host": "AlSb", "host_structure": "zinc-blende", "dislocation": "Frank partial of vacancy type", "burgers_vector": "1/3⟨111⟩, 3.57 Å long", "line": "⟨110⟩", "fault_plane": "{111}", "form": "Al core: a bonding that the learned potential proposed, split or spread over 8 Å; Sb core: a bonding that the learned potential proposed, split or spread over 11 Å", "series": "The Frank partial of vacancy type by host and by form, and the dislocations of AlSb.", "cell": "A periodic cell of 308 atoms, 8.7 Å long along the line, has two straight dislocations of opposite sign, joined by a ribbon of intrinsic stacking fault. Each lies 18 Å from the nearest other, and the cell was strained to cancel its mean stress, except along the line. The two cores are chemically unlike, and can carry opposite charges, which shifts each one's electrostatic potential.", "method": "Plane-wave PAW DFT, at 0 K, with no vibrations or spin–orbit coupling. Every run has a cutoff of 330 eV (the middle of its fade, and below the program's default for many elements), with the DFT code's larger frozen core for Sb, and Gaussian smearing of 0.01 eV. r²SCAN relaxed the structures, at its own lattice. The values in HSE06 and a dielectric-dependent r²SCAN hybrid (9.7% exact exchange, which is 1/ε∞ in r²SCAN) are single points on those. Each supercell's energy follows the DFT code's search for lower electronic states, magnetic ones included. Forces are under 0.005 eV/Å on a 1×1×2 k-mesh that is shifted by a quarter step. The final energies and bands are on Γ-centred meshes, of 1×1×6 in r²SCAN, and 1×1×4 in HSE06 and the dielectric-dependent r²SCAN hybrid.", "search": "Classical potentials, fitted to other crystals of this sort or to this one, relaxed 7346 starts from elasticity, some after heating. DFT relaxed 3 of their low or well-known forms. The learned potential PET-MAD then relaxed 480 random leaps from the lowest, and DFT relaxed 4 of its other forms. Only neutral, stoichiometric cells of this period were tried.", "definition": "Energies are for each Å of one dislocation, as the mean of the two. The excess is over the same atoms in the perfect crystal, and depends on this cell. The core's energy is that less the array's anisotropic elastic energy and the fault's, such that a lone dipole of width d along x has 2 E_core + 2 K ln(d/b) + γd. So it depends on the choice of b as the core's radius. The excess volume is the cell's over the crystal's for the same atoms, at the crystal's length along the line. Forms are compared by the core's energy, with r²SCAN's elastic and fault energies in every method.", "known_errors": "This kind of calculation missed its check against measurements. Only 4 of 11 HSE06 level depths were within a factor of 1.5 (median error 61%), and those of partials in CdTe, ZnSe and GaN, which charge each other in these cells, were 680–850% too deep. r²SCAN matched 9 of 11 imaged forms, no better than guessing, missing AlN's edge and GaN's mixed core. Two spacings in CdTe were 1% and 11% too wide. Energies and bond lengths are unchecked. For the lowest forms of 12 partials and Lomer dislocations, a cell with 1.8 times the atoms changed the core's energy by 0.005 eV/Å (2%) on average, and the array's HSE06 gap by 0.05 eV (5%). Split and metallic cores can change several times as much. In 19 random cases, twice as many leaps from another seed found a lower form twice, by up to 0.015 eV/Å (4%), and once missed the first search's, by 0.07 eV/Å (12%). In 58 tests of r²SCAN, PBEsol and RPBE on small cells, these settings gave forces within 0.5% of those at 600 eV with the default cores.", "doubts": ["Some of these results are doubtful; see the notes after them."], "excess_energy_eV_per_ang": {"r²SCAN": 0.762, "HSE06": 0.752, "dielectric-dependent r²SCAN hybrid": 0.786}, "agreement": "They span 0.034 eV/Å, or 4% of their mean size.", "in_r²SCAN": {"core_energy_eV_per_ang": 0.588, "elastic_energy_eV_per_ang": 0.153, "prefactor_K_eV_per_ang": 0.286, "fault_energy_mJ_per_m2": 28, "excess_volume_ang3_per_ang": 2.7, "crystal": {"lattice_ang": {"a": 6.18}, "stiffness_GPa": {"C11": 86, "C12": 40, "C44": 41}}}, "forms": {"energy_over_r²SCAN's_lowest_form_eV_per_ang": {"Al core: a bonding that the learned potential proposed, split or spread over 8 Å; Sb core: a bonding that the learned potential proposed, split or spread over 11 Å": {"r²SCAN": 0.0, "HSE06": 0.0, "dielectric-dependent r²SCAN hybrid": 0.0}, "Al core: 5/7 ring, with every atom fourfold; Sb core: another bonding, which relaxed from the start '5/7 ring, with every atom fourfold' (rings as seen along the line)": {"r²SCAN": 0.127, "HSE06": 0.14, "dielectric-dependent r²SCAN hybrid": 0.136}}, "agreement": "No method puts another form more than 0.005 eV/Å below r²SCAN's lowest.", "caution": "Some of these results are doubtful; see the notes after them.", "notes_on_the_results": {"caution": ["The forms' two cores ended from 24 to 27 Å apart along x. The elastic term makes up for that only roughly: one 60° core of Si differed by 0.06 eV/Å (18%) between 17 and 21 Å."]}}, "Kohn_Sham_levels": {"about": "In eV above the perfect crystal's valence edge, as the potential at the atoms farthest from the cores places it, and at the mesh's k-points. Each lowest_empty_level includes any fall that r²SCAN finds on a mesh with 3×3 points across the line, which catches valleys away from Γ. They include the shifts from the array's strain and its fault. Where has_gap is false, bands overlap or are partly filled. bands has up to four filled and four empty ones that reach into the gap (in a magnetic cell each is one spin's), each as its lowest and highest level, its filling, and at its end nearest mid-gap its shares within 2.3 bonds of the Al core and the Sb core (where an even spread gives 0.11).", "r²SCAN": {"crystal's_gap": 1.52, "highest_filled_level": 0.17, "lowest_empty_level": 1.01, "has_gap": true}, "HSE06": {"crystal's_gap": 1.79, "highest_filled_level": 0.2, "lowest_empty_level": 1.28, "has_gap": true, "bands": [[-0.05, 0.1, 1.0, 0.07, 0.1], [0.13, 0.2, 1.0, 0.03, 0.83], [1.28, 1.47, 0.0, 0.17, 0.25], [1.4, 1.66, 0.0, 0.49, 0.19], [1.5, 1.7, 0.0, 0.37, 0.33], [1.63, 1.76, 0.0, 0.06, 0.61]]}, "dielectric-dependent r²SCAN hybrid": {"crystal's_gap": 1.92, "highest_filled_level": 0.2, "lowest_empty_level": 1.4, "has_gap": true}}, "structure_in_r²SCAN": {"about": "z is along the line, and y normal to {111}. The atoms nearest to a core are given as element, x, y and z in Å from its middle, and Löwdin charge in e (less the cell's mean). Atoms count as bonded within 1.2 times the crystal's bond, and like ones that share no unlike neighbour within 1.22 times their covalent radii's sum and 1.4 bonds (1.5 if both lack a neighbour). A core is named after the element of most of its oddly bonded atoms.", "cell_ang": [[23.08, -23.15, -2.01], [22.07, 23.15, 2.09], [0.0, 0.0, 8.74]], "Al core": {"period_ang": 8.74, "in_8.74_ang_of_line": {"rings_of_3_4_5_or_7_atoms": {"5": 5, "7": 5}, "atoms_without_their_four_usual_neighbours": {"Al bonded to 1 Al and 2 Sb": 2, "Al bonded to 1 Al and 3 Sb": 4}}, "shortest_and_longest_bonds_ang": {"Al–Sb": [2.61, 2.8], "Al–Al": [2.57, 2.63]}, "least_and_greatest_bond_angle_deg": [88, 144], "least_and_greatest_Voronoi_volume_percent_over_the_crystal's": [-7.0, 17.9], "electron's_potential_energy_around_it_over_the_far_atoms'_eV": 0.03, "atoms": ["Al -0.98 -0.15 1.32 0.13", "Al -1.00 -0.13 5.58 0.13", "Al 0.01 -2.18 0.09 -0.04", "Al 0.01 -2.20 4.44 -0.05", "Sb -0.47 2.31 6.41 -0.04", "Sb -0.46 2.32 2.09 -0.05", "Sb 1.49 -2.71 6.65 -0.04", "Sb 1.51 -2.73 2.27 -0.05", "Sb -3.39 -0.64 6.56 -0.07", "Sb -3.41 -0.63 2.20 -0.07", "Al 2.02 2.94 2.96 -0.02", "Al 2.01 2.95 5.59 -0.02", "Al -1.69 3.31 8.63 0.07", "Al -1.78 3.28 4.26 0.06", "Al 3.95 -1.37 6.58 0.08", "Al 3.96 -1.39 2.23 0.08", "Sb 4.10 1.42 6.51 -0.08", "Sb 4.14 1.40 2.17 -0.08", "Sb -2.11 -3.85 8.74 -0.08", "Sb -2.10 -3.89 4.35 -0.08", "Al -4.59 0.24 0.00 0.06", "Al -4.61 0.24 4.39 0.06", "Al -3.45 -3.25 6.53 0.05", "Al -3.46 -3.24 2.18 0.05"]}, "Sb core": {"period_ang": 8.74, "in_8.74_ang_of_line": {"rings_of_3_4_5_or_7_atoms": {"5": 8, "7": 8}, "atoms_without_their_four_usual_neighbours": {"Sb bonded to 2 Al and 2 Sb": 1, "Sb bonded to 3 Al and 1 Sb": 6}}, "shortest_and_longest_bonds_ang": {"Al–Sb": [2.6, 2.87], "Sb–Sb": [2.92, 3.32]}, "least_and_greatest_bond_angle_deg": [70, 151], "least_and_greatest_Voronoi_volume_percent_over_the_crystal's": [-5.5, 17.0], "electron's_potential_energy_around_it_over_the_far_atoms'_eV": -0.05, "atoms": ["Al -0.49 0.16 0.24 0.04", "Sb 0.69 0.68 2.54 -0.16", "Sb 1.21 -1.20 5.22 -0.06", "Al -0.79 1.52 4.56 0.08", "Sb 0.16 1.92 7.10 0.06", "Sb 1.40 -1.54 8.14 -0.02", "Sb -3.11 -0.16 4.43 -0.08", "Sb -3.17 -0.38 0.03 -0.07", "Al 2.69 2.42 2.26 0.05", "Al 2.77 2.59 6.69 0.06", "Al 3.79 -0.82 4.60 0.04", "Al 3.89 -0.85 0.04 0.05", "Al 1.27 -3.82 4.67 0.05", "Al 1.26 -4.08 8.71 0.03", "Sb -0.78 4.28 4.22 -0.08", "Sb 4.01 1.80 4.48 -0.06", "Sb 4.06 1.77 0.09 -0.06", "Sb -0.65 4.39 8.44 0.00", "Al -4.42 0.69 2.21 0.08", "Al -4.44 0.73 6.59 0.08", "Al -3.45 -2.98 4.53 0.08", "Al -3.55 -3.10 8.71 0.07", "Sb -1.27 -4.56 5.17 0.04", "Sb -1.31 -4.59 8.09 0.03"]}}, "notes_on_the_results": {"doubts": ["A core is split or spread over 11 Å, so its parts lie nearer to the other dislocation than its middle does, and its energy depends on this cell more than a compact one's."]}, "run_times": ["r²SCAN relaxations of a clean dipole's atoms and cell, in the DFT code, 6 runs (308 to 312 atoms): 671 to 2,070 s each on 16 vCPUs (AMD EPYC).", "r²SCAN band edges of a clean dipole, in the DFT code, 2 runs (308 atoms): 53 to 82 s each on 16 vCPUs (AMD EPYC).", "r²SCAN band edges of a clean dipole, in the DFT code (308 atoms): 29 s on one H100.", "r²SCAN single point of a clean dipole, with a search for lower electronic states, in the DFT code (308 atoms): 24 s on one H100.", "HSE06 single point of a clean dipole, with a search for lower electronic states, in the DFT code (308 atoms): 37 s on one H100.", "dielectric-dependent r²SCAN hybrid single point of a clean dipole, with a search for lower electronic states, in the DFT code (308 atoms): 53 s on one H200.", "r²SCAN relaxations of the stacking fault alone, in the DFT code (12 atoms): 58 s on 8 vCPUs (AMD EPYC).", "a search for other forms of the cores, with the learned potential PET-MAD, 3 runs (308 to 312 atoms): 483 to 752 s each on 16 vCPUs (AMD EPYC).", "r²SCAN single point of the perfect supercell, with a search for lower electronic states, in the DFT code (336 atoms): 20 s on one H200.", "HSE06 single point of the perfect supercell, with a search for lower electronic states, in the DFT code (336 atoms): 30 s on one H100.", "dielectric-dependent r²SCAN hybrid single point of the perfect supercell, with a search for lower electronic states, in the DFT code (336 atoms): 42 s on one H200."]}